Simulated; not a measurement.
{"material": "Fd-3m NdMg₂(111) on R3m InSe(0001)", "family": "metals on semiconductors and insulators", "design": {"substrate": "InSe R3m", "film": "NdMg2", "fit": 1}, "method": "One abrupt interface between two stoichiometric slabs in vacuum, at 0 K, with the film strained to the substrate. Indices are on the axes of each space group's standard setting. Each crystal was relaxed beforehand in r²SCAN+rVV10 in VASP. The learned potential PET-MAD ranked its faces and endings, and with D3 chose the arrangement, and but for magnetic metals and some other magnets set the film's thinning and inner displacements and each slab's far face, which DFT holds as they are. r²SCAN+rVV10 in our DFT code (PAW, 480 eV, dipole correction) relaxed up to 6 Å on each side of the interface, and the same atoms of each slab alone, for up to three pairs of endings. The values are those of the pair with the highest work of separation less the cost of its two cuts, which is the potential's less what the bare slabs gain in DFT. Band edges are those of the unstrained bulk crystals in HSE06, plus any spin–orbit shift from r²SCAN in VASP, lined up by the atoms' potentials in each slab's middle, and followed to the interface along any field there.", "check_against_measurements": {"summary": "The barriers were compared with published measurements on 249 pairs, whatever face was measured and with a pair's two barriers related by its measured gap, and were 0.45 eV off for electrons and 0.53 for holes (root mean square), with the largest misses on wide gaps. Their differences between two substrates under one metal beat predicting none, though for electrons only narrowly without the gaps of over 5 eV, but those between two metals on one substrate didn't: they were 0.44 eV off against 0.38, though 70% of those measured at 0.2 eV or more had the right sign. The works were compared with those of 62 pairs, mostly from liquid drops on ceramics or glass and then raised by 28% (the median by which the solid metals' calculated surface energies exceed their liquids' measured surface tensions), and were 0.76 J/m² too high on average, most of all on nitrides, SiC and diamond, and their differences were worse than predicting none (1.04 against 0.54 J/m²). The dipole is unchecked. Where two metals' barriers were calculated to differ by 0.65 eV or more, the measured difference was typically a third of that, so a ranking of metals is the calculation's, and may not hold in real contacts. The 25 electron barriers that were calculated at 0.6 eV or less, with 1.5 eV or more for holes, were 0.5 eV too low on average. About a fifth of the library was added after this comparison: most of its magnets, ordered alloys and semimetals, every crystal of over 24 atoms, and those with Pr, Nd or a noble gas. Eleven electron barriers with those metals, seven of them Cr's, were then 0.77 eV off, or 0.43 without Cr on BN, which was 2.2 eV too low. Three more were stopped unfinished.", "properties": {"electron barrier": {"bar": "missed, with an error in a change of substrate of 0.63 eV, against a bar of 0.40 and 1.31 for predicting no change", "least_change_taken_as_resolved": "0.65 eV"}, "hole barrier": {"bar": "missed, with an error in a change of substrate of 0.80 eV, against a bar of 0.40 and 1.71 for predicting no change", "least_change_taken_as_resolved": "0.8 eV"}}, "failed": {"a barrier's change between two metals on one substrate": "an error of 0.44 eV, against a bar of 0.40 and 0.38 for predicting no change", "work of separation": "an error in a change of 1.04 J/m², against a bar of 0.45 and 0.54 for predicting no change"}}, "known_limit": "Against measurements of liquid metals on crystals with a gap, this method's works of separation did worse than predicting no change. They are those of ideal, clean faces, and can be many times the measured ones, above all on diamond, SiC and nitrides. Our DFT code often warns that a k-mesh, which is shifted off Γ, lacks the crystal's symmetry. For 107 bulk crystals with that warning, the HSE06 gaps were within 0.1 eV of VASP's. Its effect on the slabs is untested.", "warnings": ["The 4f electrons of Nd are held in the core, as for a trivalent atom, by pslibrary's PAW files with an added f projector that was set by agreement with VASP.", "Nothing tests how far the two crystals would react in time, or whether this interface could be grown. Other faces, endings or oxygen contents can give very different values."], "caution": "Some of these results are doubtful; see the notes after them.", "substrate": {"formula": "InSe", "space_group": "R3m", "lattice_lengths_A": [4.022, 4.022, 25.297], "face": "(0001)", "cells_in_the_ending": 1, "outer_planes_before_relaxing": "Se, In at 1.3 Å", "on_the_relaxed_bare_face": "each element's outermost atom lies at a depth of 0.0 Å for Se and 1.3 Å for In", "hse06_gap_eV": 1.12, "r2scan_rvv10_gap_without_spin_orbit_coupling_eV": 0.8, "spin_orbit_coupling_included": true, "bare_ionisation_energy_eV": 5.67, "bare_electron_affinity_eV": 4.54}, "film": {"formula": "NdMg2", "space_group": "Fd-3m", "lattice_lengths_A": [8.653, 8.653, 8.653], "face": "(111)", "cells_in_the_ending": 1, "outer_planes_before_relaxing": "Nd, Mg at 0.6 Å, Nd at 1.2 Å", "on_the_relaxed_bare_face": "each element's outermost atom lies at a depth of 0.0 Å for Nd and 0.3 Å for Mg", "note": "The lattice lengths are the unstrained crystal's, and the bare levels the strained film's.", "bare_work_function_eV": 3.29}, "fit": "3 cells of NdMg₂(111) on 7 of InSe(0001), with [1-21] along [41-50], in 98.1 Å² and 138 atoms; the film is strained by +0.4% and +0.4% in the plane and −0.4% along its normal", "values": {"electron_barrier_eV": 0.46, "hole_barrier_eV": 0.67, "work_of_separation_J_per_m2": 1.84, "shortest_distance_across_A": 2.55, "interface_dipole_eV": -1.71}, "standard_errors": {}, "definitions": {"electron_barrier_eV": "The substrate's conduction edge less the Fermi level.", "hole_barrier_eV": "The Fermi level less the substrate's valence edge.", "work_of_separation_J_per_m2": "The energy to part the interface into two relaxed slabs, with the film still strained.", "shortest_distance_across_A": "The shortest distance between an atom of the substrate and one of the film.", "interface_dipole_eV": "How far joining raises the film's levels against the substrate's, from where a common vacuum level puts them."}, "search": ["the learned potential PET-MAD, with D3's dispersion, relaxed 32 placings of 2 pairs of endings, and has a work of separation of 1.86 J/m² for this one", "InSe ends, before relaxing and in one cell of its face, in Se, In at 1.3 Å", "NdMg₂ ends, before relaxing and in one cell of its face, in Nd, Mg at 0.6 Å, Nd at 1.2 Å", "the potential has no spin, and was given La in place of Nd"], "other_endings": ["in the same DFT with NdMg₂ ending in Mg₃, Nd at 1.9 Å, Mg at 2.5 Å, which ranks 0.81 J/m² behind: electron barrier 0.61 eV, hole barrier 0.51 eV, dipole −1.28 eV and work of separation 1.03 J/m², with a bare work function of 3.87 eV for NdMg₂ and Mg–Se nearest across (its joined cell's furthest atom, of Se, moved 2.06 Å; less sure, for a rearranged joined cell and the start of a reaction or of mixing)"], "bonding": "shortest distance across 2.55 Å (Mg–Se, the film's atom first); contacts within 1.17 times their covalent radii and 0.7 Å of both atoms' shortest: Mg–Se 6.1 per nm² at 2.55–2.68 Å, Nd–Se 17.3 per nm² at 2.84–3.33 Å, Nd–In 2.0 per nm² at 3.49–3.51 Å", "structure": {"cell_A": [[-2.011, 10.449, 0.0], [-8.044, -6.966, 0.0], [0.0, 0.0, 51.2]], "symbols": "Se In In Se Se In In Se Se In In Se Se In In Se Se In In Se Se In In Se Se In In Se Se In In Se Se In In Se Se In In Se Se In In Se Se In In Se Se In In Se Se In In Se Se In In Se Se In In Se Se In In Se Se In In Se Se In In Se Se In In Se Se In In Se Mg Mg Mg Nd Mg Nd Mg Mg Mg Nd Mg Nd Mg Mg Mg Nd Mg Nd Mg Mg Mg Nd Mg Nd Mg Mg Mg Nd Mg Nd Mg Mg Mg Nd Mg Nd Mg Mg Mg Nd Mg Nd Mg Mg Mg Nd Mg Nd Mg Mg Mg Nd Mg Nd", "substrate_atoms": 84, "positions_from_the_learned_potential_A": [[-4.02, 0.01, 6.86], [-6.03, -1.15, 8.14], [-6.03, -1.16, 10.93], [-4.02, 6.97, 12.2], [-6.03, -1.16, 15.31], [-4.02, -2.32, 16.58], [-4.02, -2.32, 19.37], [-6.03, -1.16, 20.64], [-4.02, -2.32, 23.74], [-6.0, -3.47, 25.03], [-2.52, 5.48, 27.52], [-5.91, -2.51, 30.1], [-6.03, 3.49, 6.86], [-8.04, 2.33, 8.14], [-8.04, 2.32, 10.93], [-4.02, 0.0, 12.2], [-8.04, 2.32, 15.31], [-6.03, 1.16, 16.58], [-6.03, 1.16, 19.37], [-8.04, 2.32, 20.64], [-6.03, 1.16, 23.74], [-8.04, 0.0, 24.83], [-9.61, 3.85, 27.74], [-8.13, -0.12, 27.4], [-2.01, 3.49, 6.86], [-4.02, 2.33, 8.14], [-4.02, 2.32, 10.93], [-0.0, 0.0, 12.2], [-4.02, 2.32, 15.31], [-2.01, 1.16, 16.58], [-2.01, 1.16, 19.37], [-4.02, 2.32, 20.64], [-2.01, 1.16, 23.74], [-4.03, -0.01, 25.1], [-6.62, 4.53, 27.68], [-4.68, 0.68, 30.06], [-4.02, 6.97, 6.86], [-6.03, 5.81, 8.14], [-6.03, 5.81, 10.93], [-2.01, 3.48, 12.2], [-6.03, 5.81, 15.31], [-4.02, 4.64, 16.58], [-4.02, 4.64, 19.37], [-6.03, 5.81, 20.64], [-4.02, 4.64, 23.74], [-6.03, 3.5, 25.09], [-6.67, -3.77, 27.76], [-6.62, 3.21, 30.13], [-6.03, -3.48, 6.86], [-8.04, -4.64, 8.14], [-8.04, -4.64, 10.93], [-6.03, 3.48, 12.2], [-8.04, -4.64, 15.31], [-8.04, 4.64, 16.58], [-8.04, 4.64, 19.37], [-8.04, -4.64, 20.64], [-8.04, 4.64, 23.74], [-0.01, -0.0, 24.99], [-1.6, 2.56, 27.66], [-1.94, 9.49, 30.07], [-8.04, 0.01, 6.86], [-2.01, 5.81, 8.14], [-2.01, 5.81, 10.93], [-6.03, -3.48, 12.2], [-2.01, 5.81, 15.31], [-8.04, -2.32, 16.58], [-8.04, -2.32, 19.37], [-2.01, 5.81, 20.64], [-8.04, -2.32, 23.74], [-2.02, 3.49, 24.95], [-5.09, 7.25, 27.83], [-1.06, 3.81, 30.26], [-8.04, -6.96, 6.86], [-2.01, -1.15, 8.14], [-2.01, -1.16, 10.93], [-8.04, 0.0, 12.2], [-2.01, -1.16, 15.31], [-2.01, 8.13, 16.58], [-2.01, 8.13, 19.37], [-2.01, -1.16, 20.64], [-2.01, 8.13, 23.74], [-4.02, 6.95, 25.07], [-3.07, -0.2, 27.79], [-3.21, 6.48, 30.18], [-1.86, 9.38, 44.34], [-2.85, -1.65, 44.33], [-2.86, 6.49, 44.33], [-5.87, 5.9, 42.53], [-3.19, 8.21, 41.87], [-8.56, 3.57, 41.31], [-4.54, 7.05, 39.38], [-1.52, 7.63, 39.38], [-1.52, -0.5, 39.38], [-8.56, 3.57, 37.51], [-5.88, 5.89, 36.89], [-3.21, 8.21, 36.28], [-7.23, 4.76, 34.36], [-4.25, 5.28, 34.4], [-4.17, -2.83, 34.34], [-3.08, 8.18, 32.63], [-4.47, -1.15, 31.88], [-5.95, 5.92, 30.86], [-3.87, 3.57, 44.34], [-6.87, 3.0, 44.33], [-4.87, 0.69, 44.33], [-7.88, 0.09, 42.53], [-5.21, 2.41, 41.87], [-2.53, 4.74, 41.31], [-6.55, 1.25, 39.38], [-3.53, 1.83, 39.38], [-5.55, 4.15, 39.38], [-2.53, 4.73, 37.51], [-7.89, 0.08, 36.89], [-5.22, 2.4, 36.31], [-1.21, 5.9, 34.41], [-6.21, -0.51, 34.38], [-8.21, 1.84, 34.37], [-5.27, 2.28, 32.61], [-8.53, 3.67, 31.89], [-7.78, 0.15, 30.22], [-5.88, -2.23, 44.34], [-0.84, 4.16, 44.33], [-6.88, -5.12, 44.33], [-1.85, 1.26, 42.53], [-7.22, -3.4, 41.87], [-4.54, -1.07, 41.31], [-0.52, 2.41, 39.38], [-5.55, -3.98, 39.38], [-7.56, -1.66, 39.38], [-4.54, -1.08, 37.51], [-1.86, 1.25, 36.89], [-7.22, -3.41, 36.29], [-3.15, 0.06, 34.34], [-0.19, 0.7, 34.35], [-2.25, 2.96, 34.42], [-7.3, -3.28, 32.64], [-2.69, 4.68, 32.0], [-1.89, 1.1, 30.72]], "relaxed_positions_A": [[-4.02, 0.01, 6.86], [-6.03, -1.15, 8.14], [-6.03, -1.16, 10.93], [-4.02, 6.97, 12.2], [-6.03, -1.16, 15.31], [-4.02, -2.32, 16.58], [-4.02, -2.32, 19.37], [-6.03, -1.16, 20.64], [-4.02, -2.32, 23.74], [-5.99, -3.45, 25.0], [-2.47, 5.39, 27.55], [-6.01, -2.48, 29.96], [-6.03, 3.49, 6.86], [-8.04, 2.33, 8.14], [-8.04, 2.32, 10.93], [-4.02, 0.0, 12.2], [-8.04, 2.32, 15.31], [-6.03, 1.16, 16.58], [-6.03, 1.16, 19.37], [-8.04, 2.32, 20.64], [-6.03, 1.16, 23.74], [-8.04, 0.01, 24.88], [-9.07, 3.67, 27.62], [-8.07, -0.14, 27.47], [-2.01, 3.49, 6.86], [-4.02, 2.33, 8.14], [-4.02, 2.32, 10.93], [0.0, 0.0, 12.2], [-4.02, 2.32, 15.31], [-2.01, 1.16, 16.58], [-2.01, 1.16, 19.37], [-4.02, 2.32, 20.64], [-2.01, 1.16, 23.74], [-4.03, -0.0, 25.1], [-6.25, 4.56, 27.66], [-4.67, 0.79, 29.98], [-4.02, 6.97, 6.86], [-6.03, 5.81, 8.14], [-6.03, 5.81, 10.93], [-2.01, 3.48, 12.2], [-6.03, 5.81, 15.31], [-4.02, 4.64, 16.58], [-4.02, 4.64, 19.37], [-6.03, 5.81, 20.64], [-4.02, 4.64, 23.74], [-6.01, 3.49, 25.05], [-6.66, -3.83, 27.7], [-6.58, 3.33, 30.14], [-6.03, -3.48, 6.86], [-8.04, -4.64, 8.14], [-8.04, -4.64, 10.93], [-6.03, 3.48, 12.2], [-8.04, -4.64, 15.31], [-8.04, 4.64, 16.58], [-8.04, 4.64, 19.37], [-8.04, -4.64, 20.64], [-8.04, 4.64, 23.74], [-0.02, -0.01, 24.99], [-1.42, 2.13, 27.52], [-1.97, 9.48, 29.9], [-8.04, 0.01, 6.86], [-2.01, 5.81, 8.14], [-2.01, 5.81, 10.93], [-6.03, -3.48, 12.2], [-2.01, 5.81, 15.31], [-8.04, -2.32, 16.58], [-8.04, -2.32, 19.37], [-2.01, 5.81, 20.64], [-8.04, -2.32, 23.74], [-2.02, 3.46, 25.04], [-5.14, 7.37, 27.78], [-1.26, 3.66, 29.94], [-8.04, -6.96, 6.86], [-2.01, -1.15, 8.14], [-2.01, -1.16, 10.93], [-8.04, 0.0, 12.2], [-2.01, -1.16, 15.31], [-2.01, 8.13, 16.58], [-2.01, 8.13, 19.37], [-2.01, -1.16, 20.64], [-2.01, 8.13, 23.74], [-4.03, 6.96, 25.11], [-3.19, -0.19, 27.81], [-3.44, 6.56, 30.02], [-1.92, 9.4, 44.13], [-2.92, -1.62, 44.13], [-2.93, 6.52, 44.13], [-5.94, 5.93, 42.33], [-3.26, 8.24, 41.66], [-8.63, 3.6, 41.1], [-4.61, 7.08, 39.17], [-1.59, 7.66, 39.17], [-1.59, -0.47, 39.17], [-8.63, 3.59, 37.31], [-5.95, 5.92, 36.68], [-3.22, 8.21, 36.14], [-7.31, 4.8, 34.2], [-4.3, 5.3, 34.19], [-4.23, -2.81, 34.15], [-3.1, 8.19, 32.45], [-4.56, -1.1, 31.75], [-6.07, 6.01, 30.94], [-3.94, 3.6, 44.13], [-6.94, 3.02, 44.13], [-4.94, 0.71, 44.13], [-7.95, 0.12, 42.33], [-5.27, 2.43, 41.66], [-2.6, 4.76, 41.1], [-6.62, 1.27, 39.17], [-3.6, 1.85, 39.17], [-5.61, 4.17, 39.17], [-2.6, 4.76, 37.31], [-7.96, 0.11, 36.68], [-5.27, 2.41, 36.16], [-1.26, 5.91, 34.2], [-6.29, -0.5, 34.18], [-8.24, 1.85, 34.19], [-5.25, 2.33, 32.54], [-8.61, 3.67, 31.75], [-7.66, 0.4, 30.24], [-5.95, -2.21, 44.13], [-0.91, 4.18, 44.13], [-6.95, -5.09, 44.13], [-1.92, 1.28, 42.33], [-7.28, -3.37, 41.66], [-4.61, -1.04, 41.1], [-0.59, 2.43, 39.17], [-5.61, -3.95, 39.17], [-7.62, -1.63, 39.17], [-4.61, -1.05, 37.31], [-1.93, 1.27, 36.68], [-7.27, -3.37, 36.14], [-3.19, 0.04, 34.18], [-0.24, 0.72, 34.17], [-2.29, 2.99, 34.2], [-7.43, -3.26, 32.38], [-2.72, 4.73, 31.73], [-1.91, 1.03, 30.81]], "largest_force_eV_per_A": 0.04}, "notes_on_the_results": {"warnings": ["The joined cell has rearranged, moving an atom of Se in InSe by 3.1 Å, and another search could end elsewhere.", "The crystals have begun to react or mix, and the values include that. These atoms have lost at least half of their shortest bonds to their own crystal, and are bonded to the other: 4 Se of InSe (from In to Mg)."]}, "run_times": ["structure search with the learned potential PET-MAD and D3 (138 atoms): 438 s on 16 vCPUs (AMD EPYC).", "r²SCAN+rVV10 potentials and edges of a bulk crystal in our DFT code (4 atoms): 8 s on 16 vCPUs (Intel Xeon).", "HSE06 band edges of a bulk crystal in our DFT code (4 atoms): 13 s on 16 vCPUs (AMD EPYC).", "r²SCAN+rVV10 relaxation of a slab in our DFT code, 5 runs (54 to 138 atoms): 79 to 902 s each on 16 vCPUs (AMD EPYC, Intel Xeon).", "r²SCAN+rVV10 single point of a slab in our DFT code, 5 runs (54 to 138 atoms): 109 to 983 s each on 16 vCPUs (Intel Xeon)."]}